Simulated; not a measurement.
{"series": "The clean faces of Mo3Al in Pm-3n (223)", "what_changes": "the face and its ending", "about": "These values are gathered from the members' own records, and the series may have further members that aren't given here. A pair of members is compared in the methods that have both. The methods disagree on it if two put it in opposite orders, each by more than any stated margin, and it's otherwise too close to tell if one is within that margin. Signs are counted likewise. A percentage is null where the mean size is within the margin. Agreement between methods doesn't show that they're right.", "quantities": [{"quantity": "the surface energy, in J/m²", "methods_and_checks": ["Plane-wave PAW DFT, with no Hubbard U or spin–orbit coupling. rev-vdW-DF2 made the structures, and the other functionals are single points on those. Each energy had a search for lower electronic states, and is extrapolated to no smearing. optB88-vdW is close kin to rev-vdW-DF2, so their agreement shows little, and RPBE has no dispersion, which leaves layered and molecular crystals strained or unbound. Each slab is at least 12 Å thick, with the same ending on both sides and its middle held, and was shaken and relaxed in the face's smallest cell, so no larger reconstruction was searched. optB88-vdW and RPBE have spin on a slab only where rev-vdW-DF2 found a moment. Only up to nine faces with the smallest cells were tried, and none whose two sides can't be alike. Surface energies are at the middle of the range of chemical potentials, whose limits are where the film lies beside its neighbours among the solids that were calculated, by each functional's static energies. The indices are those of a cell with sides of 4.948, 4.948 and 4.948 Å. These surface energies and work functions haven't been checked against measurements."], "members": [{"member": "(110), ending 3, whose outer planes as cut, with their depths in Å, are Al2 0.0; Mo2 0.9; Mo2 1.8; Mo2 2.6", "rev-vdW-DF2": 2.51, "r²SCAN+rVV10": 2.78, "optB88-vdW": 2.35, "RPBE": 2.18}, {"member": "(100), ending 1, whose outer planes as cut, with their depths in Å, are AlMo2 0.0; Mo 1.2; AlMo2 2.5; Mo 3.7", "rev-vdW-DF2": 2.85, "r²SCAN+rVV10": 3.1, "optB88-vdW": 2.69, "RPBE": 2.44}, {"member": "(110), ending 2, whose outer planes as cut, with their depths in Å, are Mo2 0.0; Al2 0.9; Mo2 1.8; Mo2 2.6", "rev-vdW-DF2": 2.91, "r²SCAN+rVV10": 3.18, "optB88-vdW": 2.75, "RPBE": 2.51}, {"member": "(210), ending 3, whose outer planes as cut, with their depths in Å, are Al 0.0; Mo 0.6; AlMo4 1.1; Mo 1.7", "rev-vdW-DF2": 2.92, "r²SCAN+rVV10": 3.17, "optB88-vdW": 2.76, "RPBE": 2.51}, {"member": "(210), ending 2, whose outer planes as cut, with their depths in Å, are Mo 0.0; Al 0.6; Mo 1.1; AlMo4 1.7", "rev-vdW-DF2": 3.04, "r²SCAN+rVV10": 3.31, "optB88-vdW": 2.87, "RPBE": 2.62}, {"member": "(211), ending 1, whose outer planes as cut, with their depths in Å, are Mo2 0.0; Al2Mo2 0.5; Mo2 1.0; Mo2 2.0", "rev-vdW-DF2": 3.14, "r²SCAN+rVV10": 3.39, "optB88-vdW": 2.97, "RPBE": 2.69}, {"member": "(111), ending 1, whose outer planes as cut, with their depths in Å, are Al 0.0; Mo3 0.7; Al 1.4; Mo3 2.1", "rev-vdW-DF2": 3.16, "r²SCAN+rVV10": 3.45, "optB88-vdW": 2.99, "RPBE": 2.76}, {"member": "(211), ending 2, whose outer planes as cut, with their depths in Å, are Al2Mo2 0.0; Mo2 0.5; Mo2 1.5; Al2Mo2 2.0", "rev-vdW-DF2": 3.21, "r²SCAN+rVV10": 3.51, "optB88-vdW": 3.04, "RPBE": 2.8}, {"member": "(210), ending 4, whose outer planes as cut, with their depths in Å, are Mo 0.0; AlMo4 0.6; Mo 1.1; Al 1.7", "rev-vdW-DF2": 3.23, "r²SCAN+rVV10": 3.48, "optB88-vdW": 3.06, "RPBE": 2.77}, {"member": "(100), ending 2, whose outer planes as cut, with their depths in Å, are Mo 0.0; AlMo2 1.2; Mo 2.5; AlMo2 3.7", "rev-vdW-DF2": 3.25, "r²SCAN+rVV10": 3.5, "optB88-vdW": 3.07, "RPBE": 2.79}, {"member": "(210), ending 1, whose outer planes as cut, with their depths in Å, are AlMo4 0.0; Mo 0.6; Al 1.1; Mo 1.7", "rev-vdW-DF2": 3.32, "r²SCAN+rVV10": 3.59, "optB88-vdW": 3.14, "RPBE": 2.87}, {"member": "(211), ending 3, whose outer planes as cut, with their depths in Å, are Mo2 0.0; Mo2 1.0; Al2Mo2 1.5; Mo2 2.0", "rev-vdW-DF2": 3.47, "r²SCAN+rVV10": 3.73, "optB88-vdW": 3.29, "RPBE": 2.98}, {"member": "(111), ending 2, whose outer planes as cut, with their depths in Å, are Mo3 0.0; Al 0.7; Mo3 1.4; Al 2.1", "rev-vdW-DF2": 3.54, "r²SCAN+rVV10": 3.8, "optB88-vdW": 3.36, "RPBE": 3.05}, {"member": "(110), ending 4, whose outer planes as cut, with their depths in Å, are Mo2 0.0; Mo2 0.9; Mo2 1.8; Al2 2.6", "rev-vdW-DF2": 3.66, "r²SCAN+rVV10": 3.93, "optB88-vdW": 3.47, "RPBE": 3.14}, {"member": "(110), ending 1, whose outer planes as cut, with their depths in Å, are Mo2 0.0; Mo2 0.9; Al2 1.8; Mo2 2.6", "rev-vdW-DF2": 3.7, "r²SCAN+rVV10": 3.97, "optB88-vdW": 3.52, "RPBE": 3.23}], "agreement": {"margin": 0.03, "all methods": {"on_each_member's_sign": {"agree": 15, "disagree": 0}, "on_each_pair's_order": {"agree": 98, "disagree": 0, "too_close_to_tell": 7}}, "r²SCAN+rVV10 against rev-vdW-DF2": {"on_each_member's_sign": {"agree": 15, "disagree": 0}, "on_each_pair's_order": {"agree": 99, "disagree": 0, "too_close_to_tell": 6}, "mean_difference": 0.265, "mean_absolute_difference_as_percent_of_the_mean_size": 8.3, "mean_absolute_difference_in_changes_between_members_as_percent_of_their_mean_size": 4.4}, "optB88-vdW against rev-vdW-DF2": {"on_each_member's_sign": {"agree": 15, "disagree": 0}, "on_each_pair's_order": {"agree": 100, "disagree": 0, "too_close_to_tell": 5}, "mean_difference": -0.172, "mean_absolute_difference_as_percent_of_the_mean_size": 5.4, "mean_absolute_difference_in_changes_between_members_as_percent_of_their_mean_size": 2.8}, "RPBE against rev-vdW-DF2": {"on_each_member's_sign": {"agree": 15, "disagree": 0}, "on_each_pair's_order": {"agree": 98, "disagree": 0, "too_close_to_tell": 7}, "mean_difference": -0.438, "mean_absolute_difference_as_percent_of_the_mean_size": 13.7, "mean_absolute_difference_in_changes_between_members_as_percent_of_their_mean_size": 14.4}}}]}